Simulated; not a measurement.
{"reaction": "ZrCl4 + H → ZrCl3 + HCl", "what": "Abstraction in the gas: H takes Cl from Zr.", "about": "One reaction of two uncharged molecules in the gas. The first is a precursor for atomic layer or chemical vapour deposition, a fragment of one or the product of its earlier exchanges, and the other a co-reactant, etchant, by-product or radical that it may meet. Such reactions run where doses overlap, and are only analogues of those on a surface. The reaction was listed by rule, so the same pair may react faster in another way, and its molecules may never have been made. Each is taken as a monomer, though some, such as BH3 and many of Al's, dimerise. Formulas show which atoms are joined, and no multiple bonds.", "method": {"program": "PySCF 2.15.1, in Gaussian basis sets with density fitting. Elements beyond Kr have scalar-relativistic core potentials, and lighter ones no relativity.", "search": "The learned potential OrbMol-v2 searched each molecule's shapes, conformers and spins. It sought the path from random guesses with the bonds half made, and by drawing the free molecules together, and followed each saddle down on both sides. Isomers of one complex are taken to interconvert freely.", "structures": "The lowest few forms of each molecule and the lowest path's saddles were relaxed in ωB97X-D3(BJ), in def2-TZVP with def2-SVP on C and H. So were that path's intermediates, and the reactants' complex and the deepest one where the potential binds them by over 34 kJ/mol, in one whole spin. That functional also gave the harmonic vibrations (by finite differences), the dipoles, the Mayer bond orders and the Hirshfeld charges, whose free atoms are spherical, spin-restricted Hartree–Fock ones.", "energies": "Single points on those structures in def2-TZVPD, with no counterpoise correction. ωB97M-V is the main method, and each molecule has the spin that is lowest in it. Open shells are unrestricted, and so is a singlet saddle, pair's complex or molecule with a partly filled d shell, where ωB97X-D3(BJ) finds that lower. Those states were tested for stability only in that functional, from which the others start. The d⁰ molecules of Cr, Ru and Os were tested too, unless a doubt says otherwise, but are taken as open shells only where all four functionals prefer that by 8 kJ/mol or more, since exact exchange favours it. Other singlet molecules are restricted and untested. r²SCAN has no exact exchange, and usually puts barriers too low. Spin–orbit coupling is left out, but for the levels of free O, OH and halogen atoms, which are from separate first-order PBE0 runs in our DFT code.", "CCSD(T)": "On restricted Hartree–Fock orbitals with a frozen core, in def2-TZVPP, plus MP2's change on going to def2-QZVPP. It isn't extrapolated to a complete basis. Transition metals' outer s and p shells, and the d shells of Ga to Br and In to I, are correlated in these valence bases with no counterpoise correction, which overbinds their saddles and complexes (by up to 26 kJ/mol, or 39%, in a few tests in MP2).", "thermal_terms": "Ideal gases at 1 bar, of rigid rotors with unscaled harmonic vibrations, each in one conformer. The entropy of modes under about 100 cm⁻¹ is damped by Grimme's formula. All the methods share these terms.", "rates": "Transition-state theory from the free reactants over each saddle, with Eckart's tunnelling. That is in series with their meeting, as hard spheres 5 Å across, and with the products' parting, by detailed balance with such a meeting (or for a single product, with its falling apart at kT/h). They're forward rates, in the limit of high pressure, with any complex in a steady state. An error of 10 kJ/mol changes one eightfold at 300 °C. The shared entropies' error can be tenfold too, and isn't in the spread."}, "known_errors": ["Against measurements on small molecules, ωB97M-V missed three of our five marks. Its reaction enthalpies are off by 7 kJ/mol on average (8%) in 27 cases with no transition metal, which passed, and by 20 (24%) in 14 with one, which missed. Its 16 rates of abstraction are off threefold on average, which passed. Its 12 other rates are off twentyfold, and their changes between like cases by 106%, which missed. The worst are its only two of transition metals: Ti(NMe2)4 with NH3 is ten million times too slow, for no known reason, and Fe(CO)4 with H2, which changes spin, 20,000 times too fast. Its 20 activation energies are off by 7 kJ/mol (42%), which missed. In that order CCSD(T), which lacks that Ti case, is off by 6%, 16%, elevenfold, eightfold and 21%. Four more cases have no calculated rate. Nearly all the rates are of silanes and germanes, and none is of Mo, W, Ru, Rh or Ir, nor of an exchange between centres, a silylation, an addition to an oxo or a transfer of O.", "In 47 random cases with a rate, most of them small, a separate search from other random starts gave one over ten times higher in 1 (2%), by 300,000 times, and over ten times lower in 2.", "DFT refines only the potential's lowest saddle for a stage, unless that fails. "], "molecules": {"ZrCl4": {"spin": "singlet", "reacting_bonds": ["Zr–Cl 2.31 Å, order 1.12"], "charges_e": ["Zr +0.63"], "dipole_D": 0.01, "symmetry_number": 12}, "H": {"spin": "doublet", "dipole_D": 0.0, "symmetry_number": 1}, "ZrCl3": {"spin": "doublet", "charges_e": ["Zr +0.58"], "dipole_D": 0.01, "symmetry_number": 6}, "HCl": {"spin": "singlet", "reacting_bonds": ["H–Cl 1.28 Å, order 0.99"], "dipole_D": 1.26, "symmetry_number": 1}}, "reaction_enthalpy_at_298_K_kJ_mol": {"ωB97M-V": 39.5, "PW6B95-D3(BJ)": 47.2, "PBE0-D3(BJ)": 50.5, "r²SCAN-D4": 55.4, "CCSD(T)": 45.5, "range": "15.9 kJ/mol, 33% of their mean size", "signs": "agree"}, "of_which_zero_point_kJ_mol": 13.3, "reaction_entropy_at_298_K_J_mol_K": 51.3, "ωB97M-V_reaction_free_energy_at_1_bar_kJ_mol": {"100 °C": 20.5, "200 °C": 15.7, "300 °C": 11.3, "400 °C": 7.1}, "paths": [{"whole_spin": "doublet", "tries": 240, "path": "The lowest found. A lower one may exist.", "stages": [{"saddle_between": "the reactants' complex and the products' complex, by descents in DFT", "imaginary_mode_cm-1": "390i", "enthalpy_over_the_free_reactants_at_298_K_kJ_mol": {"ωB97M-V": 41.2, "PW6B95-D3(BJ)": 43.4, "PBE0-D3(BJ)": 41.9, "r²SCAN-D4": 39.7, "CCSD(T)": 48.2, "range": "8.5 kJ/mol, 20% of their mean size", "signs": "agree"}, "of_which_zero_point_kJ_mol": 12.6, "entropy_at_298_K_J_mol_K": -71.7, "parting": ["Zr–Cl 2.71 Å, order 0.44"], "forming": ["H–Cl 1.34 Å, order 0.78"], "other_bonds_between_the_two": ["Zr–H 2.33 Å, order 0.21"], "charge_on_the_first_reactants_atoms_e": -0.11, "spin_on_them": 0.93, "structure_Å": "Zr 0.00 0.00 0.00; Cl -0.85 1.57 1.52; Cl -2.27 -1.45 0.27; Cl 1.25 -1.90 0.54; Cl 1.06 1.13 -1.74; H -1.95 -0.91 -0.92"}]}], "rates": {"°C": [100, 200, 300, 400], "log10_rate_constant_cm3_per_molecule_and_s": {"ωB97M-V": [-15.9, -14.6, -13.7, -13.1], "PW6B95-D3(BJ)": [-16.3, -14.9, -14.0, -13.3], "PBE0-D3(BJ)": [-16.1, -14.7, -13.8, -13.2], "r²SCAN-D4": [-15.8, -14.5, -13.6, -13.0], "CCSD(T)": [-16.9, -15.4, -14.4, -13.7], "range": [1.1, 0.9, 0.8, 0.7]}, "ωB97M-V_log10_chance_per_collision": [-7.3, -6.0, -5.2, -4.6], "ωB97M-V_limited_at_300_°C_by": "a saddle", "ωB97M-V_tunnelling_factor_at_the_highest_saddle": [1.1, 1.1, 1.0, 1.0]}, "run_times": ["search over shapes, conformers and spins, with the learned potential OrbMol-v2, 3 runs (2 to 5 atoms): 10 to 13 s each on 4 vCPUs (AMD EPYC, Intel Xeon).", "ωB97X-D3(BJ) relaxations and vibrations, and single points in four functionals, in PySCF (5 atoms): 164 s on 8 vCPUs (AMD EPYC).", "ωB97X-D3(BJ) relaxations and vibrations, and single points in four functionals, in PySCF, 2 runs (1 to 2 atoms): 3 to 8 s each on 4 vCPUs (AMD EPYC).", "ωB97X-D3(BJ) relaxations and vibrations, and single points in four functionals, in PySCF (4 atoms): 292 s on 16 vCPUs (Intel Xeon).", "search for a reaction's path, with the learned potential OrbMol-v2, 2 runs (6 atoms): 95 to 194 s each on 16 vCPUs (AMD EPYC).", "ωB97X-D3(BJ) saddle search and vibrations, and single points in four functionals, in PySCF (6 atoms): 1,408 s on 8 vCPUs (AMD EPYC).", "CCSD(T) in a triple-zeta basis, and MP2 in that and a quadruple-zeta one, in PySCF (6 atoms): 2,489 s on 16 vCPUs (AMD EPYC).", "CCSD(T) in a triple-zeta basis, and MP2 in that and a quadruple-zeta one, in PySCF, 2 runs (4 to 5 atoms): 273 to 976 s each on 8 vCPUs (AMD EPYC).", "CCSD(T) in a triple-zeta basis, and MP2 in that and a quadruple-zeta one, in PySCF, 2 runs (1 to 2 atoms): 2 to 4 s each on 4 vCPUs (AMD EPYC)."]}